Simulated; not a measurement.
{"formula": "Ti3NbSn2", "space_group": "P-3m1", "property": "plasma frequency and Fermi velocity", "method": {"name": "r²SCAN", "program": "The DFT code and BoltzTraP2 26.3.1", "known_error": "In our tests on 28 metals, its plasma frequencies missed the measured ones by 13% in the median and were mostly too high, most of all in the magnets Fe and FeSn, at 1.7 and 2.6 times the measured."}, "notes": ["BoltzTraP2 interpolated the bands from 119 irreducible k-points. The sums over the Fermi surface are at 300 K, without spin–orbit coupling. The plasma frequency is Drude's, unscreened. All electrons are taken to have one mean free path λ, which isn't calculated. Correlations that make electrons heavier are left out.", "These are the figures of the magnetic order that is given, and can change much with that order."], "caution": "The crystal's structure or ground state is in some doubt; see the notes after the results.", "structure": {"cell": {"a": 4.698, "c": 5.711}, "sites": [["Ti", "1a", 0, 0, 0], ["Ti", "2d", "1/3", "2/3", 0.2986], ["Nb", "1b", 0, 0, 0.5], ["Sn", "2d", "1/3", "2/3", 0.7822]], "relaxed_in": "r²SCAN", "starting_structure": "a guess, made by putting other elements into another crystal's structure, and relaxing or resizing it with learned potentials"}, "values": {"plasma_frequency_eV": 1.98, "rms_fermi_velocity_1e5_m_per_s": 2.25, "resistivity_times_mean_free_path_1e-16_ohm_m2": 30.3, "lowest_plasma_frequency_eV": 1.82, "highest_plasma_frequency_eV": 2.27, "resistivity_times_mean_free_path_along_best_axis_1e-16_ohm_m2": 22.6, "resistivity_times_mean_free_path_along_worst_axis_1e-16_ohm_m2": 36.6}, "ground_state": {"method": "r²SCAN", "program": "dft", "energy_above_hull_meV_per_atom": 0, "magnetic_order": "antiferromagnetic"}, "notes_on_the_results": {"notes": ["The plasma frequency is 1.82 eV in the ab plane and 2.27 along c, with a root mean square of 1.98. On their own k-mesh, these sums have 0.54 states per eV and atom at the Fermi level.", "The resistivity times λ is 36.6 × 10⁻¹⁶ Ω m² in the ab plane and 22.6 along c, with a harmonic mean of 30.3.", "The remaining notes are on the crystal's structure and ground state.", "Only some starts reach its moments, and DFT often gives such a metal moments that the real one lacks, so this one's may not be real."]}, "run_times": {"this_property": ["r²SCAN single point with band energies, 3 runs (12 atoms, 540 k-points, spin-polarised): from 22 s (bands at 50 k-points) to 57 s (bands at 320 k-points) on 16 vCPUs (AMD EPYC), summing to 1.8 min.", "BoltzTraP2, band interpolation and Boltzmann transport, 2 runs (12 atoms, 16 bands): 4 s (50 irreducible k-points) and 5 s (119 irreducible k-points) on 4 vCPUs (AMD EPYC).", "Together these used 30 vCPU-minutes."]}}